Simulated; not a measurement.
{"material": "P6₃/mmc Ti₃Al(10-10) on C2/m Al₂O₃(100)", "family": "metals on semiconductors and insulators", "design": {"substrate": "Al2O3 C2/m", "film": "Ti3Al", "fit": 1}, "method": "One abrupt interface between two stoichiometric slabs in vacuum, at 0 K, with the film strained to the substrate. Indices are on the axes of each space group's standard setting. Each crystal was relaxed beforehand in r²SCAN+rVV10 in VASP. The learned potential PET-MAD ranked its faces and endings, and with D3 chose the arrangement, and but for magnetic metals and some other magnets set the film's thinning and inner displacements and each slab's far face, which DFT holds as they are. r²SCAN+rVV10 in our DFT code (PAW, 480 eV, dipole correction) relaxed up to 6 Å on each side of the interface, and the same atoms of each slab alone, for up to three pairs of endings. The values are those of the pair with the highest work of separation less the cost of its two cuts, which is the potential's less what the bare slabs gain in DFT. Band edges are those of the unstrained bulk crystals in HSE06, plus any spin–orbit shift from r²SCAN in VASP, lined up by the atoms' potentials in each slab's middle, and followed to the interface along any field there.", "check_against_measurements": {"summary": "The barriers were compared with published measurements on 249 pairs, whatever face was measured and with a pair's two barriers related by its measured gap, and were 0.45 eV off for electrons and 0.53 for holes (root mean square), with the largest misses on wide gaps. Their differences between two substrates under one metal beat predicting none, though for electrons only narrowly without the gaps of over 5 eV, but those between two metals on one substrate didn't: they were 0.44 eV off against 0.38, though 70% of those measured at 0.2 eV or more had the right sign. The works were compared with those of 62 pairs, mostly from liquid drops on ceramics or glass and then raised by 28% (the median by which the solid metals' calculated surface energies exceed their liquids' measured surface tensions), and were 0.76 J/m² too high on average, most of all on nitrides, SiC and diamond, and their differences were worse than predicting none (1.04 against 0.54 J/m²). The dipole is unchecked. Where two metals' barriers were calculated to differ by 0.65 eV or more, the measured difference was typically a third of that, so a ranking of metals is the calculation's, and may not hold in real contacts. The 25 electron barriers that were calculated at 0.6 eV or less, with 1.5 eV or more for holes, were 0.5 eV too low on average. About a fifth of the library was added after this comparison: most of its magnets, ordered alloys and semimetals, every crystal of over 24 atoms, and those with Pr, Nd or a noble gas. Eleven electron barriers with those metals, seven of them Cr's, were then 0.77 eV off, or 0.43 without Cr on BN, which was 2.2 eV too low. Three more were stopped unfinished.", "properties": {"electron barrier": {"bar": "missed, with an error in a change of substrate of 0.63 eV, against a bar of 0.40 and 1.31 for predicting no change", "least_change_taken_as_resolved": "0.65 eV"}, "hole barrier": {"bar": "missed, with an error in a change of substrate of 0.80 eV, against a bar of 0.40 and 1.71 for predicting no change", "least_change_taken_as_resolved": "0.8 eV"}}, "failed": {"a barrier's change between two metals on one substrate": "an error of 0.44 eV, against a bar of 0.40 and 0.38 for predicting no change", "work of separation": "an error in a change of 1.04 J/m², against a bar of 0.45 and 0.54 for predicting no change"}}, "known_limit": "Against measurements of liquid metals on crystals with a gap, this method's works of separation did worse than predicting no change. They are those of ideal, clean faces, and can be many times the measured ones, above all on diamond, SiC and nitrides. Our DFT code often warns that a k-mesh, which is shifted off Γ, lacks the crystal's symmetry. For 107 bulk crystals with that warning, the HSE06 gaps were within 0.1 eV of VASP's. Its effect on the slabs is untested.", "warnings": ["Nothing tests how far the two crystals would react in time, or whether this interface could be grown. Other faces, endings or oxygen contents can give very different values."], "substrate": {"formula": "Al2O3", "space_group": "C2/m", "lattice_lengths_A": [11.754, 2.903, 5.61], "face": "(100)", "cells_in_the_ending": 1, "outer_planes_before_relaxing": "AlO₂, Al at 0.9 Å, O₂ at 2.0 Å", "on_the_relaxed_bare_face": "each element's outermost atom lies at a depth of 0.0 Å for O and 0.3 Å for Al", "hse06_gap_eV": 6.64, "r2scan_rvv10_gap_without_spin_orbit_coupling_eV": 5.57, "spin_orbit_coupling_included": false, "bare_ionisation_energy_eV": 7.94, "bare_electron_affinity_eV": 1.3}, "film": {"formula": "Ti3Al", "space_group": "P6_3/mmc", "lattice_lengths_A": [5.74, 5.74, 4.624], "face": "(10-10)", "cells_in_the_ending": 1, "outer_planes_before_relaxing": "Ti₂, TiAl at 0.8 Å, TiAl at 2.5 Å", "on_the_relaxed_bare_face": "each element's outermost atom lies at a depth of 0.0 Å for Ti and 0.6 Å for Al", "note": "The lattice lengths are the unstrained crystal's, and the bare levels the strained film's.", "bare_work_function_eV": 3.54}, "fit": "3 cells of Ti₃Al(10-10) on 5 of Al₂O₃(100), with [1-210] along [001], in 81.4 Å² and 272 atoms; the film is strained by +4.6% and −2.3% in the plane and +0.1% along its normal", "values": {"electron_barrier_eV": 1.97, "hole_barrier_eV": 4.67, "work_of_separation_J_per_m2": 1.42, "shortest_distance_across_A": 2.07, "interface_dipole_eV": 0.27}, "standard_errors": {}, "definitions": {"electron_barrier_eV": "The substrate's conduction edge less the Fermi level.", "hole_barrier_eV": "The Fermi level less the substrate's valence edge.", "work_of_separation_J_per_m2": "The energy to part the interface into two relaxed slabs, with the film still strained.", "shortest_distance_across_A": "The shortest distance between an atom of the substrate and one of the film.", "interface_dipole_eV": "How far joining raises the film's levels against the substrate's, from where a common vacuum level puts them."}, "search": ["the learned potential PET-MAD, with D3's dispersion, relaxed 32 placings of 2 pairs of endings, and has a work of separation of 1.63 J/m² for this one", "Al₂O₃ ends, before relaxing and in one cell of its face, in AlO₂, Al at 0.9 Å, O₂ at 2.0 Å", "Ti₃Al ends, before relaxing and in one cell of its face, in Ti₂, TiAl at 0.8 Å, TiAl at 2.5 Å"], "other_endings": ["in the same DFT with Ti₃Al ending in TiAl, Ti₂ at 0.8 Å, Ti₂ at 2.5 Å, which ranks 0.44 J/m² behind: electron barrier 2.21 eV, hole barrier 4.43 eV, dipole +0.73 eV and work of separation 0.89 J/m², with a bare work function of 4.24 eV for Ti₃Al and Ti–O nearest across (its joined cell's furthest atom, of Ti, moved 0.44 Å)"], "bonding": "shortest distance across 2.07 Å (Ti–O, the film's atom first); contacts within 1.17 times their covalent radii and 0.7 Å of both atoms' shortest: Ti–O 7.4 per nm² at 2.07–2.12 Å, Ti–Al 3.7 per nm² at 3.07–3.20 Å", "structure": {"cell_A": [[0.0, 5.61, 0.0], [-14.514, 0.0, 0.0], [0.0, 0.0, 50.4]], "symbols": "O O Al Al O O Al Al O O O O Al Al O O Al Al O O O O Al Al O O Al Al O O O O Al Al O O Al Al O O O O Al Al O O Al Al O O O O Al Al O O Al Al O O O O Al Al O O Al Al O O O O Al Al O O Al Al O O O O Al Al O O Al Al O O O O Al Al O O Al Al O O O O Al Al O O Al Al O O O O Al Al O O Al Al O O O O Al Al O O Al Al O O O O Al Al O O Al Al O O O O Al Al O O Al Al O O O O Al Al O O Al Al O O O O Al Al O O Al Al O O O O Al Al O O Al Al O O O O Al Al O O Al Al O O O O Al Al O O Al Al O O Ti Ti Al Ti Ti Al Ti Ti Ti Ti Al Ti Ti Al Ti Ti Ti Ti Al Ti Ti Al Ti Ti Ti Ti Al Ti Ti Al Ti Ti Ti Ti Al Ti Ti Al Ti Ti Ti Ti Al Ti Ti Al Ti Ti Ti Ti Al Ti Ti Al Ti Ti Ti Ti Al Ti Ti Al Ti Ti Ti Ti Al Ti Ti Al Ti Ti", "substrate_atoms": 200, "positions_from_the_learned_potential_A": [[-10.16, 1.14, 7.08], [-10.16, 4.31, 7.11], [-11.61, 5.53, 7.34], [-10.16, 2.72, 7.92], [-11.61, 2.7, 8.94], [-11.61, 5.56, 9.16], [-10.16, 5.52, 10.13], [-11.61, 2.8, 10.82], [-10.16, 3.97, 10.91], [-10.16, 1.45, 11.02], [-11.61, 2.64, 12.76], [-8.71, 0.11, 12.89], [-10.16, 1.28, 12.93], [-11.61, 4.16, 13.7], [-10.16, 4.11, 14.68], [-10.16, 1.41, 14.79], [-11.61, 1.36, 15.78], [-10.16, 4.23, 16.54], [-11.61, 5.41, 16.59], [-8.71, 2.88, 16.71], [-10.16, 4.06, 18.47], [-10.16, 1.53, 18.59], [-11.61, 2.71, 18.64], [-10.16, 5.59, 19.4], [-11.61, 5.54, 20.39], [-11.61, 2.83, 20.5], [-10.16, 2.78, 21.48], [-11.61, 0.05, 22.24], [-10.16, 1.23, 22.29], [-10.16, 4.31, 22.42], [-11.61, 5.48, 24.17], [-8.71, 2.96, 24.31], [-10.16, 4.13, 24.31], [-11.61, 1.4, 25.08], [-10.18, 1.37, 26.1], [-10.17, 4.23, 26.18], [-8.72, 4.21, 27.15], [-10.11, 1.39, 27.99], [-8.71, 2.65, 27.96], [-8.72, 0.14, 28.0], [-7.26, 1.14, 7.08], [-7.26, 4.31, 7.11], [-8.71, 5.53, 7.34], [-7.26, 2.72, 7.92], [-8.71, 2.7, 8.94], [-8.71, 5.56, 9.16], [-7.26, 5.52, 10.13], [-8.71, 2.8, 10.82], [-7.26, 3.97, 10.91], [-7.26, 1.45, 11.02], [-8.71, 2.64, 12.76], [-5.81, 0.11, 12.89], [-7.26, 1.28, 12.93], [-8.71, 4.16, 13.7], [-7.26, 4.11, 14.68], [-7.26, 1.41, 14.79], [-8.71, 1.36, 15.78], [-7.26, 4.23, 16.54], [-8.71, 5.41, 16.59], [-5.81, 2.88, 16.71], [-7.26, 4.06, 18.47], [-7.26, 1.53, 18.59], [-8.71, 2.71, 18.64], [-7.26, 5.59, 19.4], [-8.71, 5.54, 20.39], [-8.71, 2.83, 20.5], [-7.26, 2.78, 21.48], [-8.71, 0.05, 22.24], [-7.26, 1.23, 22.29], [-7.26, 4.31, 22.42], [-8.71, 5.48, 24.19], [-5.78, 2.95, 24.33], [-7.25, 4.13, 24.32], [-8.71, 1.4, 25.11], [-7.24, 1.37, 26.07], [-7.24, 4.24, 26.2], [-5.82, 4.2, 27.19], [-7.36, 1.39, 27.92], [-5.86, 2.68, 28.13], [-5.86, 0.1, 28.15], [-4.35, 1.14, 7.08], [-4.35, 4.31, 7.11], [-5.81, 5.53, 7.34], [-4.35, 2.72, 7.92], [-5.81, 2.7, 8.94], [-5.8, 5.56, 9.16], [-4.35, 5.52, 10.13], [-5.8, 2.8, 10.82], [-4.35, 3.97, 10.91], [-4.35, 1.45, 11.02], [-5.81, 2.64, 12.76], [-2.9, 0.11, 12.89], [-4.35, 1.28, 12.93], [-5.81, 4.16, 13.7], [-4.35, 4.11, 14.68], [-4.35, 1.41, 14.79], [-5.81, 1.36, 15.78], [-4.35, 4.23, 16.54], [-5.81, 5.41, 16.59], [-2.9, 2.88, 16.71], [-4.35, 4.06, 18.47], [-4.35, 1.53, 18.59], [-5.81, 2.71, 18.64], [-4.35, 5.59, 19.4], [-5.81, 5.54, 20.39], [-5.81, 2.83, 20.5], [-4.35, 2.78, 21.48], [-5.81, 0.05, 22.24], [-4.35, 1.23, 22.29], [-4.35, 4.31, 22.42], [-5.78, 5.48, 24.2], [-2.92, 2.96, 24.33], [-4.35, 4.14, 24.32], [-5.77, 1.4, 25.13], [-4.35, 1.37, 26.21], [-4.35, 4.23, 26.25], [-2.89, 4.2, 27.19], [-4.35, 1.39, 28.17], [-2.84, 2.68, 28.13], [-2.83, 0.1, 28.15], [-1.45, 1.14, 7.08], [-1.45, 4.31, 7.11], [-2.9, 5.53, 7.34], [-1.45, 2.72, 7.92], [-2.9, 2.7, 8.94], [-2.9, 5.56, 9.16], [-1.45, 5.52, 10.13], [-2.9, 2.8, 10.82], [-1.45, 3.97, 10.91], [-1.45, 1.45, 11.02], [-2.9, 2.64, 12.76], [-0.0, 0.11, 12.89], [-1.45, 1.28, 12.93], [-2.9, 4.16, 13.7], [-1.45, 4.11, 14.68], [-1.45, 1.41, 14.79], [-2.9, 1.36, 15.78], [-1.45, 4.23, 16.54], [-2.9, 5.41, 16.59], [-0.0, 2.88, 16.71], [-1.45, 4.06, 18.47], [-1.45, 1.53, 18.59], [-2.9, 2.71, 18.64], [-1.45, 5.59, 19.4], [-2.9, 5.54, 20.39], [-2.9, 2.83, 20.5], [-1.45, 2.78, 21.48], [-2.9, 0.05, 22.24], [-1.45, 1.23, 22.29], [-1.45, 4.31, 22.42], [-2.92, 5.48, 24.2], [-14.51, 2.95, 24.31], [-1.45, 4.13, 24.32], [-2.93, 1.4, 25.13], [-1.46, 1.37, 26.07], [-1.46, 4.23, 26.2], [-14.5, 4.21, 27.15], [-1.35, 1.39, 27.91], [-14.5, 2.65, 27.96], [-14.5, 0.14, 28.0], [-13.06, 1.14, 7.08], [-13.06, 4.31, 7.11], [-14.51, 5.53, 7.34], [-13.06, 2.72, 7.92], [-14.51, 2.7, 8.94], [-14.51, 5.56, 9.16], [-13.06, 5.52, 10.13], [-14.51, 2.8, 10.82], [-13.06, 3.97, 10.91], [-13.06, 1.45, 11.02], [-14.51, 2.64, 12.76], [-11.61, 0.11, 12.89], [-13.06, 1.28, 12.93], [0.0, 4.16, 13.7], [-13.06, 4.11, 14.68], [-13.06, 1.41, 14.79], [0.0, 1.36, 15.78], [-13.06, 4.23, 16.54], [0.0, 5.41, 16.59], [-11.61, 2.88, 16.71], [-13.06, 4.06, 18.47], [-13.06, 1.53, 18.59], [0.0, 2.71, 18.64], [-13.06, 5.59, 19.4], [0.0, 5.54, 20.39], [0.0, 2.83, 20.5], [-13.06, 2.78, 21.48], [0.0, 0.05, 22.24], [-13.06, 1.23, 22.29], [-13.06, 4.31, 22.42], [-14.51, 5.48, 24.19], [-11.61, 2.95, 24.28], [-13.06, 4.13, 24.31], [-14.5, 1.4, 25.11], [-13.03, 1.37, 26.09], [-13.04, 4.23, 26.18], [-11.61, 4.2, 27.15], [-13.1, 1.39, 27.99], [-11.61, 2.69, 28.11], [-11.61, 0.09, 28.12], [-4.34, 5.49, 43.32], [-4.34, 2.89, 43.32], [-1.92, 1.38, 42.66], [-1.92, 4.19, 42.48], [-4.34, 1.38, 41.05], [-4.34, 4.19, 40.91], [-1.92, 5.57, 40.13], [-1.92, 2.8, 40.13], [-4.34, 2.81, 38.46], [-4.34, 5.57, 38.46], [-1.92, 4.19, 37.64], [-1.92, 1.38, 37.57], [-4.34, 4.19, 36.04], [-4.34, 1.38, 35.98], [-1.92, 2.76, 35.15], [-1.92, 0.0, 35.15], [-4.34, 5.61, 33.58], [-4.34, 2.77, 33.58], [-1.9, 1.38, 32.66], [-1.92, 4.19, 32.58], [-4.34, 1.39, 31.33], [-4.34, 4.19, 31.21], [-2.24, 0.04, 30.18], [-2.25, 2.74, 30.18], [-9.18, 5.49, 43.32], [-9.18, 2.89, 43.32], [-6.76, 1.38, 42.66], [-6.76, 4.19, 42.48], [-9.18, 1.38, 41.05], [-9.18, 4.19, 40.91], [-6.76, 5.57, 40.13], [-6.76, 2.8, 40.13], [-9.18, 2.81, 38.46], [-9.18, 5.57, 38.46], [-6.76, 4.19, 37.64], [-6.76, 1.38, 37.57], [-9.18, 4.19, 36.04], [-9.18, 1.38, 35.98], [-6.76, 2.76, 35.15], [-6.76, 0.0, 35.15], [-9.19, 0.01, 33.47], [-9.19, 2.75, 33.47], [-6.79, 1.38, 32.66], [-6.76, 4.19, 32.58], [-9.11, 1.37, 30.99], [-9.12, 4.18, 31.02], [-6.44, 0.04, 30.18], [-6.43, 2.74, 30.18], [-14.02, 5.49, 43.32], [-14.02, 2.89, 43.32], [-11.6, 1.38, 42.66], [-11.6, 4.19, 42.48], [-14.02, 1.38, 41.05], [-14.02, 4.19, 40.91], [-11.6, 5.57, 40.13], [-11.6, 2.8, 40.13], [-14.02, 2.81, 38.46], [-14.02, 5.57, 38.46], [-11.6, 4.19, 37.64], [-11.6, 1.38, 37.57], [-14.02, 4.19, 36.04], [-14.02, 1.38, 35.98], [-11.6, 2.76, 35.15], [-11.6, 0.0, 35.15], [-14.01, 0.01, 33.47], [-14.01, 2.76, 33.47], [-11.6, 1.38, 32.65], [-11.6, 4.18, 32.54], [-14.08, 1.38, 31.0], [-14.08, 4.18, 31.02], [-11.6, 0.07, 30.19], [-11.59, 2.69, 30.19]], "relaxed_positions_A": [[-10.16, 1.14, 7.08], [-10.16, 4.31, 7.11], [-11.61, 5.53, 7.34], [-10.16, 2.72, 7.92], [-11.61, 2.7, 8.94], [-11.61, 5.56, 9.16], [-10.16, 5.52, 10.13], [-11.61, 2.8, 10.82], [-10.16, 3.97, 10.91], [-10.16, 1.45, 11.02], [-11.61, 2.64, 12.76], [-8.71, 0.11, 12.89], [-10.16, 1.28, 12.93], [-11.61, 4.16, 13.7], [-10.16, 4.11, 14.68], [-10.16, 1.41, 14.79], [-11.61, 1.36, 15.78], [-10.16, 4.23, 16.54], [-11.61, 5.41, 16.59], [-8.71, 2.88, 16.71], [-10.16, 4.06, 18.47], [-10.16, 1.53, 18.59], [-11.61, 2.71, 18.64], [-10.16, 5.59, 19.4], [-11.61, 5.54, 20.39], [-11.61, 2.83, 20.5], [-10.16, 2.78, 21.48], [-11.61, 0.05, 22.24], [-10.16, 1.23, 22.29], [-10.16, 4.31, 22.42], [-11.61, 5.48, 24.15], [-8.7, 2.95, 24.3], [-10.16, 4.12, 24.32], [-11.61, 1.4, 25.07], [-10.19, 1.37, 26.08], [-10.19, 4.23, 26.17], [-8.72, 4.21, 27.13], [-10.11, 1.39, 27.97], [-8.74, 2.65, 27.9], [-8.74, 0.14, 27.94], [-7.26, 1.14, 7.08], [-7.26, 4.31, 7.11], [-8.71, 5.53, 7.34], [-7.26, 2.72, 7.92], [-8.71, 2.7, 8.94], [-8.71, 5.56, 9.16], [-7.26, 5.52, 10.13], [-8.71, 2.8, 10.82], [-7.26, 3.97, 10.91], [-7.26, 1.45, 11.02], [-8.71, 2.64, 12.76], [-5.81, 0.11, 12.89], [-7.26, 1.28, 12.93], [-8.71, 4.16, 13.7], [-7.26, 4.11, 14.68], [-7.26, 1.41, 14.79], [-8.71, 1.36, 15.78], [-7.26, 4.23, 16.54], [-8.71, 5.41, 16.59], [-5.81, 2.88, 16.71], [-7.26, 4.06, 18.47], [-7.26, 1.53, 18.59], [-8.71, 2.71, 18.64], [-7.26, 5.59, 19.4], [-8.71, 5.54, 20.39], [-8.71, 2.83, 20.5], [-7.26, 2.78, 21.48], [-8.71, 0.05, 22.24], [-7.26, 1.23, 22.29], [-7.26, 4.31, 22.42], [-8.7, 5.48, 24.18], [-5.78, 2.95, 24.32], [-7.25, 4.12, 24.34], [-8.71, 1.4, 25.13], [-7.23, 1.37, 26.08], [-7.23, 4.23, 26.19], [-5.82, 4.21, 27.22], [-7.39, 1.39, 27.91], [-5.89, 2.69, 28.16], [-5.89, 0.1, 28.18], [-4.35, 1.14, 7.08], [-4.35, 4.31, 7.11], [-5.81, 5.53, 7.34], [-4.35, 2.72, 7.92], [-5.81, 2.7, 8.94], [-5.8, 5.56, 9.16], [-4.35, 5.52, 10.13], [-5.8, 2.8, 10.82], [-4.35, 3.97, 10.91], [-4.35, 1.45, 11.02], [-5.81, 2.64, 12.76], [-2.9, 0.11, 12.89], [-4.35, 1.28, 12.93], [-5.81, 4.16, 13.7], [-4.35, 4.11, 14.68], [-4.35, 1.41, 14.79], [-5.81, 1.36, 15.78], [-4.35, 4.23, 16.54], [-5.81, 5.41, 16.59], [-2.9, 2.88, 16.71], [-4.35, 4.06, 18.47], [-4.35, 1.53, 18.59], [-5.81, 2.71, 18.64], [-4.35, 5.59, 19.4], [-5.81, 5.54, 20.39], [-5.81, 2.83, 20.5], [-4.35, 2.78, 21.48], [-5.81, 0.05, 22.24], [-4.35, 1.23, 22.29], [-4.35, 4.31, 22.42], [-5.78, 5.49, 24.19], [-2.93, 2.95, 24.32], [-4.35, 4.14, 24.36], [-5.77, 1.4, 25.16], [-4.35, 1.37, 26.24], [-4.35, 4.23, 26.27], [-2.88, 4.21, 27.22], [-4.35, 1.39, 28.24], [-2.81, 2.69, 28.16], [-2.81, 0.11, 28.18], [-1.45, 1.14, 7.08], [-1.45, 4.31, 7.11], [-2.9, 5.53, 7.34], [-1.45, 2.72, 7.92], [-2.9, 2.7, 8.94], [-2.9, 5.56, 9.16], [-1.45, 5.52, 10.13], [-2.9, 2.8, 10.82], [-1.45, 3.97, 10.91], [-1.45, 1.45, 11.02], [-2.9, 2.64, 12.76], [0.0, 0.11, 12.89], [-1.45, 1.28, 12.93], [-2.9, 4.16, 13.7], [-1.45, 4.11, 14.68], [-1.45, 1.41, 14.79], [-2.9, 1.36, 15.78], [-1.45, 4.23, 16.54], [-2.9, 5.41, 16.59], [0.0, 2.88, 16.71], [-1.45, 4.06, 18.47], [-1.45, 1.53, 18.59], [-2.9, 2.71, 18.64], [-1.45, 5.59, 19.4], [-2.9, 5.54, 20.39], [-2.9, 2.83, 20.5], [-1.45, 2.78, 21.48], [-2.9, 0.05, 22.24], [-1.45, 1.23, 22.29], [-1.45, 4.31, 22.42], [-2.93, 5.49, 24.19], [-14.52, 2.95, 24.3], [-1.46, 4.12, 24.34], [-2.94, 1.4, 25.16], [-1.47, 1.37, 26.08], [-1.47, 4.23, 26.19], [-14.5, 4.21, 27.13], [-1.32, 1.39, 27.91], [-14.48, 2.65, 27.9], [-14.48, 0.14, 27.94], [-13.06, 1.14, 7.08], [-13.06, 4.31, 7.11], [-14.51, 5.53, 7.34], [-13.06, 2.72, 7.92], [-14.51, 2.7, 8.94], [-14.51, 5.56, 9.16], [-13.06, 5.52, 10.13], [-14.51, 2.8, 10.82], [-13.06, 3.97, 10.91], [-13.06, 1.45, 11.02], [-14.51, 2.64, 12.76], [-11.61, 0.11, 12.89], [-13.06, 1.28, 12.93], [0.0, 4.16, 13.7], [-13.06, 4.11, 14.68], [-13.06, 1.41, 14.79], [0.0, 1.36, 15.78], [-13.06, 4.23, 16.54], [0.0, 5.41, 16.59], [-11.61, 2.88, 16.71], [-13.06, 4.06, 18.47], [-13.06, 1.53, 18.59], [0.0, 2.71, 18.64], [-13.06, 5.59, 19.4], [0.0, 5.54, 20.39], [0.0, 2.83, 20.5], [-13.06, 2.78, 21.48], [0.0, 0.05, 22.24], [-13.06, 1.23, 22.29], [-13.06, 4.31, 22.42], [-14.52, 5.48, 24.18], [-11.61, 2.94, 24.24], [-13.06, 4.12, 24.32], [-14.51, 1.4, 25.13], [-13.03, 1.37, 26.08], [-13.03, 4.23, 26.17], [-11.61, 4.21, 27.16], [-13.11, 1.39, 27.97], [-11.61, 2.69, 28.12], [-11.61, 0.11, 28.13], [-4.35, 5.5, 43.35], [-4.35, 2.91, 43.35], [-1.93, 1.4, 42.69], [-1.93, 4.2, 42.51], [-4.35, 1.4, 41.08], [-4.35, 4.2, 40.95], [-1.93, 5.59, 40.16], [-1.93, 2.81, 40.16], [-4.35, 2.82, 38.5], [-4.35, 5.58, 38.5], [-1.93, 4.2, 37.67], [-1.93, 1.4, 37.61], [-4.35, 4.2, 36.07], [-4.35, 1.4, 36.01], [-1.93, 2.78, 35.18], [-1.93, 0.01, 35.18], [-4.35, 5.62, 33.6], [-4.35, 2.79, 33.6], [-1.92, 1.4, 32.71], [-1.94, 4.2, 32.61], [-4.35, 1.4, 31.31], [-4.35, 4.2, 31.23], [-2.28, 0.07, 30.21], [-2.28, 2.73, 30.21], [-9.19, 5.5, 43.35], [-9.19, 2.91, 43.35], [-6.77, 1.4, 42.69], [-6.77, 4.2, 42.51], [-9.19, 1.4, 41.08], [-9.19, 4.2, 40.95], [-6.77, 5.59, 40.16], [-6.77, 2.81, 40.16], [-9.19, 2.82, 38.5], [-9.19, 5.58, 38.5], [-6.77, 4.2, 37.67], [-6.77, 1.4, 37.61], [-9.19, 4.2, 36.07], [-9.19, 1.4, 36.01], [-6.77, 2.78, 35.18], [-6.77, 0.01, 35.18], [-9.19, 0.03, 33.5], [-9.19, 2.77, 33.5], [-6.78, 1.4, 32.71], [-6.76, 4.2, 32.61], [-9.11, 1.4, 31.01], [-9.14, 4.2, 31.0], [-6.42, 0.07, 30.21], [-6.42, 2.73, 30.21], [-14.03, 5.5, 43.35], [-14.03, 2.91, 43.35], [-11.61, 1.4, 42.69], [-11.61, 4.2, 42.51], [-14.03, 1.4, 41.08], [-14.03, 4.2, 40.95], [-11.61, 5.59, 40.16], [-11.61, 2.81, 40.16], [-14.03, 2.82, 38.5], [-14.02, 5.58, 38.5], [-11.61, 4.2, 37.67], [-11.61, 1.4, 37.61], [-14.02, 4.2, 36.07], [-14.03, 1.4, 36.01], [-11.61, 2.78, 35.18], [-11.61, 0.01, 35.18], [-14.02, 0.03, 33.5], [-14.02, 2.77, 33.5], [-11.61, 1.4, 32.66], [-11.61, 4.2, 32.59], [-14.11, 1.4, 31.01], [-14.08, 4.2, 31.0], [-11.61, 0.05, 30.2], [-11.61, 2.74, 30.2]], "largest_force_eV_per_A": 0.054}, "run_times": ["structure search with the learned potential PET-MAD and D3 (272 atoms): 1,146 s on 16 vCPUs (AMD EPYC).", "r²SCAN+rVV10 potentials and edges of a bulk crystal in our DFT code (10 atoms): 5 s on 16 vCPUs (Intel Xeon).", "HSE06 band edges of a bulk crystal in our DFT code (10 atoms): 27 s on 16 vCPUs (Intel Xeon).", "r²SCAN+rVV10 relaxation of a slab in our DFT code, 5 runs (72 to 272 atoms): 101 to 1,612 s each on 16 vCPUs (AMD EPYC, Intel Xeon).", "r²SCAN+rVV10 single point of a slab in our DFT code, 5 runs (72 to 272 atoms): 67 to 801 s each on 16 vCPUs (Intel Xeon)."]}